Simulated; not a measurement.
{"formula": "Ca3Pd2Zn2", "space_group": "Pbcm", "property": "Bader charges", "method": {"name": "r²SCAN, with Bader's analysis of the density", "program": "our DFT code", "known_error": "In our tests on over 100 crystals, our DFT code's and VASP's mean charges of an element differed by 0.01 e in the median, and by about 0.3 e at most, in perchlorates, where our DFT code's match a calculation with all the electrons."}, "notes": ["Sites are numbered by element in the order of the structure's list, and are given only where an element's atoms differ by 0.05 e or more.", "A Bader charge is not an oxidation state: in a salt it's usually smaller, and in an alloy it also counts how the atoms share the space.", "Our own script averages the atoms' charges, and gives any maximum of the density on a bond between two like atoms of a non-metal or metalloid to those atoms.", "Electrons between the atoms, as in an electride, count as an atom's unless the density has a maximum there."], "values": {"mean_charges_e": {"Ca": 1.33, "Pd": -1.38, "Zn": -0.61}, "charges_of_unlike_sites_e": {"Zn1": -0.24, "Zn2": -0.98}, "mean_basin_volumes_Å3": {"Ca": 15.4, "Pd": 29.7, "Zn": 26.1}}, "structure": {"cell": {"a": 5.73, "b": 7.877, "c": 13.986}, "sites": [["Ca", "4d", 0.1288, 0.2476, 0.25], ["Ca", "8e", 0.3585, 0.6029, 0.0984], ["Pd", "8e", 0.137, 0.5334, 0.5925], ["Zn", "4c", 0.1254, 0.25, 0], ["Zn", "4d", 0.3519, 0.8997, 0.25]], "relaxed_in": "r²SCAN", "starting_structure": "a guess, made by putting other elements into another crystal's structure, and relaxing or resizing it with learned potentials"}, "ground_state": {"method": "r²SCAN", "program": "our DFT code", "energy_above_hull_meV_per_atom": 0, "magnetic_order": "none"}, "run_times": {"this_property": ["Our DFT code, r²SCAN single point with Bader charges (28 atoms, 140 k-points): 58 s on 16 vCPUs (Intel Xeon)."]}}